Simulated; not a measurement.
{"series": "Ordered monolayers: R–COOH → RCOO* + ½ H₂; bare Cu(100); 4.51 molecules per nm²", "what_changes": "the tail", "about": "These values are gathered from the members' own records, and the series may have further members that aren't given here. A pair of members is compared in the methods that have both. The methods disagree on it if two put it in opposite orders, each by more than any stated margin, and it's otherwise too close to tell if one is within that margin. Signs are counted likewise. A percentage is null where the mean size is within the margin. Agreement between methods doesn't show that they're right.", "quantities": [{"quantity": "the energy of the equation, per molecule, in eV", "methods_and_checks": ["Plane-wave PAW DFT in VASP 6.6.1, at 0 K with no vibrations. rev-vdW-DF2 relaxed the structures, and r²SCAN+rVV10, optB88-vdW and BEEF-vdW are single points on those. These calculations missed our marks against measured monolayers, as their changes of work function are off by 69 to 87%, mostly too negative, and their energies are unchecked. A second, harder search of 55 random layers found a packing over 0.1 eV lower for 3 of them, by up to 0.3 eV (16%). It moved their changes of work function, which depend strongly on the packing, by about 0.14 eV (12%) on average, and by up to 1.6 eV."], "members": [{"member": "R = ethyl", "rev-vdW-DF2": -1.05, "r²SCAN+rVV10": -1.31, "optB88-vdW": -1.24, "BEEF-vdW": -0.76}, {"member": "R = butyl", "rev-vdW-DF2": -1.18, "r²SCAN+rVV10": -1.46, "optB88-vdW": -1.43, "BEEF-vdW": -0.85}, {"member": "R = phenyl", "rev-vdW-DF2": -1.25, "r²SCAN+rVV10": -1.56, "optB88-vdW": -1.49, "BEEF-vdW": -0.93}, {"member": "R = benzyl", "rev-vdW-DF2": -1.32, "r²SCAN+rVV10": -1.64, "optB88-vdW": -1.61, "BEEF-vdW": -0.88}, {"member": "R = octyl", "rev-vdW-DF2": -1.53, "r²SCAN+rVV10": -1.8, "optB88-vdW": -1.91, "BEEF-vdW": -1.14}, {"member": "R = 11-aminoundecyl", "rev-vdW-DF2": -1.88, "r²SCAN+rVV10": -2.14, "optB88-vdW": -2.38, "BEEF-vdW": -1.55}, {"member": "R = undec-10-enyl", "rev-vdW-DF2": -1.74, "r²SCAN+rVV10": -2.01, "optB88-vdW": -2.2, "BEEF-vdW": -1.39}, {"member": "R = undecyl", "rev-vdW-DF2": -1.78, "r²SCAN+rVV10": -2.04, "optB88-vdW": -2.25, "BEEF-vdW": -1.44}, {"member": "R = 12,12,12-trifluorododecyl", "rev-vdW-DF2": -1.86, "r²SCAN+rVV10": -2.16, "optB88-vdW": -2.41, "BEEF-vdW": -1.52}, {"member": "R = biphenyl-4-yl", "rev-vdW-DF2": -1.61, "r²SCAN+rVV10": -1.92, "optB88-vdW": -1.98, "BEEF-vdW": -1.23}, {"member": "R = dodecyl", "rev-vdW-DF2": -1.88, "r²SCAN+rVV10": -2.13, "optB88-vdW": -2.38, "BEEF-vdW": -1.54}, {"member": "R = octadecyl", "rev-vdW-DF2": -2.41, "r²SCAN+rVV10": -2.65, "optB88-vdW": -3.14, "BEEF-vdW": -2.01}], "agreement": {"margin": 0.1, "all methods": {"on_each_member's_sign": {"agree": 12, "disagree": 0}, "on_each_pair's_order": {"agree": 53, "disagree": 0, "too_close_to_tell": 13}}, "r²SCAN+rVV10 against rev-vdW-DF2": {"on_each_member's_sign": {"agree": 12, "disagree": 0}, "on_each_pair's_order": {"agree": 55, "disagree": 0, "too_close_to_tell": 11}, "mean_difference": -0.277, "mean_absolute_difference_as_percent_of_the_mean_size": 17.1, "mean_absolute_difference_in_changes_between_members_as_percent_of_their_mean_size": 6.9}, "optB88-vdW against rev-vdW-DF2": {"on_each_member's_sign": {"agree": 12, "disagree": 0}, "on_each_pair's_order": {"agree": 56, "disagree": 0, "too_close_to_tell": 10}, "mean_difference": -0.411, "mean_absolute_difference_as_percent_of_the_mean_size": 25.3, "mean_absolute_difference_in_changes_between_members_as_percent_of_their_mean_size": 40.7}, "BEEF-vdW against rev-vdW-DF2": {"on_each_member's_sign": {"agree": 12, "disagree": 0}, "on_each_pair's_order": {"agree": 54, "disagree": 0, "too_close_to_tell": 12}, "mean_difference": 0.354, "mean_absolute_difference_as_percent_of_the_mean_size": 21.8, "mean_absolute_difference_in_changes_between_members_as_percent_of_their_mean_size": 10.5}}}, {"quantity": "the change of work function, in eV"}]}